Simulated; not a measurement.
{"formula": "MgTa2(P2O7)3", "space_group": "P2_1/c", "property": "Bader charges", "method": {"name": "r²SCAN, with Bader's analysis of the density", "program": "our DFT code", "known_error": "In our tests on over 100 crystals, our DFT code's and VASP's mean charges of an element differed by 0.01 e in the median, and by about 0.3 e at most, in perchlorates, where our DFT code's match a calculation with all the electrons."}, "notes": ["Sites are numbered by element in the order of the structure's list, and are given only where an element's atoms differ by 0.05 e or more.", "A Bader charge is not an oxidation state: in a salt it's usually smaller, and in an alloy it also counts how the atoms share the space.", "Our own script averages the atoms' charges, and gives any maximum of the density on a bond between two like atoms of a non-metal or metalloid to those atoms.", "The values leave out spin–orbit coupling.", "The remaining notes are on the crystal's structure and ground state.", "In a wide-gap oxide of Ti, V, Nb, Ta, Mo or W, the gap in r²SCAN is typically 0 to 15% below the measured edge of absorption, by our tests.", "With spin–orbit coupling a gap in r²SCAN is usually too narrow, so it needn't be nearer the real one than the gap without."], "caution": "The crystal's structure or ground state is in some doubt; see the notes after the results.", "structure": {"cell": {"a": 6.541, "b": 7.945, "c": 16.662, "beta": 112.23}, "sites": [["Mg", "2a", 0, 0, 0], ["Ta", "4e", 0.2964, 0.0217, 0.3333], ["P", "4e", 0.1782, 0.6036, 0.3384], ["P", "4e", 0.2053, 0.1165, 0.5181], ["P", "4e", 0.4479, 0.6076, 0.6649], ["O", "2c", 0, 0, 0.5], ["O", "4e", -0.0048, 0.0756, 0.2544], ["O", "4e", 0.135, 0.5056, 0.405], ["O", "4e", 0.168, 0.2155, 0.0466], ["O", "4e", 0.2025, 0.7048, 0.8542], ["O", "4e", 0.2403, 0.1117, 0.4316], ["O", "4e", 0.2705, 0.6317, 0.5795], ["O", "4e", 0.3653, 0.5753, 0.7386], ["O", "4e", 0.3882, 0.2441, 0.3072], ["O", "4e", 0.4062, 0.5554, 0.3305], ["O", "4e", 0.3989, 0.0232, 0.5866]], "relaxed_in": "r²SCAN", "starting_structure": "a guess, made by putting other elements into another crystal's structure, and relaxing or resizing it with learned potentials"}, "values": {"mean_charges_e": {"Mg": 1.8, "Ta": 3.19, "P": 3.91, "O": -1.51}, "charges_of_unlike_sites_e": {"O1": -1.63, "O2": -1.45, "O3": -1.56, "O4": -1.56, "O5": -1.46, "O6": -1.45, "O7": -1.56, "O8": -1.46, "O9": -1.46, "O10": -1.6, "O11": -1.46}, "mean_basin_volumes_Å3": {"Mg": 4.6, "Ta": 8.9, "P": 2.8, "O": 16.6}}, "ground_state": {"method": "r²SCAN", "program": "our DFT code", "energy_above_hull_meV_per_atom": 0, "magnetic_order": "none"}, "notes_on_the_results": {"notes": ["The basins leave out 3% of the cell, where the density is under 0.001 electrons per bohr³.", "The remaining notes are on the crystal's structure and ground state.", "The ground state's band edges weren't searched for again with spin–orbit coupling, so its gap with that may be too wide."]}, "run_times": {"this_property": ["Our DFT code, r²SCAN single point with Bader charges (60 atoms, 48 k-points): 56 s on 16 vCPUs (AMD EPYC)."]}}